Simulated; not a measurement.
{"series": "Thermal ALD from Cu(P(CH3)3)(acac) and AlH(CH3)2", "what_changes": "the film or its face", "about": "These values are gathered from the members' own records, and the series may have further members that aren't given here. A pair of members is compared in the methods that have both. The methods disagree on it if two put it in opposite orders, each by more than any stated margin, and it's otherwise too close to tell if one is within that margin. Signs are counted likewise. A percentage is null where the mean size is within the margin. Agreement between methods doesn't show that they're right.", "quantities": [{"quantity": "the lowest temperature at which the precursor by itself goes on depositing its metal, or a carbide, nitride, oxide or phosphide of it, in K", "methods_and_checks": ["Our own mean-field simulations of thermal ALD on one face of the film, every 25 °C from 50 to 650 °C, with rate constants from plane-wave DFT: rev-vdW-DF2's structures and vibrations, and each functional's single points. Doses are 10 Pa of the precursor for 2 s and 100 Pa of each co-reactant for 10 s. optB88-vdW is close kin to rev-vdW-DF2, and RPBE has no dispersion, which can give a molecule a false barrier to landing. The model has only the film's own surface and buries free carbon only where a quantity says so, so it can miss the decomposition that ends a real window. It assumes that by-products never return, so that an uphill cycle can run, that a dose of Si or B limits itself, and that just one layer of a compound film can react in a cycle, and mixes freely. It also assumes that H and a co-reactant's own species don't crowd the precursor's, though in DFT's layers they do. Many windows rest on that, so a note gives rev-vdW-DF2's value with shared crowding where it differs. Each cycle has its own list of steps, whose choice can change a carbon-bearing precursor's growth hundreds of times, and decide whether there is any. A full layer can jam, since a step's products need their whole size in it, which can give a false lack of growth. Growth can be very sensitive to those sizes: making one residue 7% smaller cut one cycle's a hundredfold, and giving fragments that differ only in H their own sizes, in place of one, moved some onsets by over 200 K, in several functionals alike. Growth counts as the film's where it's near its composition, the precursor doesn't go on depositing with its residues, and no one foreign solid stays favoured, with over one atom a nm² of its foreign elements on the face, through all the doses (in unlimited growth, the precursor's) of the last cycle, or of most of the last ones where they swing. One usually is after some dose, so a real film may be impure. Growth doesn't count as self-limited where a longer dose of the precursor, or of a co-reactant with Al or Zn, was found to raise the deposit steeply, to several layers. All four functionals put every checked deposition from a halide, a carbonyl or RuO4 too far uphill, by about half of its enthalpy's mean size, so a lack of growth, or etching, may be false even where they agree. This model missed our pass mark against published processes (70% of each outcome right, and temperatures within 50 K, better than guessing their median and 75% in order). So did an earlier version, whose cases guided its changes. It ran at its own doses, on flat faces, and is fitted to no case, but wasn't built blind to any. Growth counted, self-limited or not, at any temperature that the paper tried, unless one foreign solid stayed favoured. The figures are rev-vdW-DF2's. Its new cases are too few for a pass. Of 6 processes that grew the metal, it grew it in 3, but all of those are just old cases with one more dose. In 6 that grew an oxide or a nitride, it grew no metal, but nothing else either. For 7 precursors, its temperatures of decomposition were a mean 219 K from the published ones (42% of the absolute temperature; +162 K with its sign), or 120 K (23%; +40 K) if their carbon can become graphite, against 85 K for guessing their median. Many of the published ones are only upper bounds, and one is disputed. On the old cases, which are no test of the changes, it grew the metal in 19 of the 24 that did (RPBE in 4, and rev-vdW-DF2 in 2 if every adsorbate crowds every other), and wrongly in 3 of the 11 that didn't. It was off by 78 K (16%; +58 K) in 18 lowest reported temperatures of growth, against 47 K for guessing, and by 267 K (50%; +255 K) in 8 of decomposition, or 126 K (24%; +37 K) with graphite, against 86 K. Temperatures outside 50 to 650 °C count as those ends, and without graphite 9 of the 15 precursors didn't decompose below 650 °C. Most of the processes that grew the metal burn the ligands of Ru, Rh or Ir, and none confirms the model's growth from a chloride, or of a silicide or an aluminide. The model also missed our pass mark on published processes for Co, Cu, Ni, Pt, W and four nitrides, with no silicide or aluminide among them. They were listed beforehand, but the model was then changed after runs on closely related cycles, and a few weren't calculated. In rev-vdW-DF2 it grew the metal in 13 of 15 that did (7 if every adsorbate crowds every other, and 4 in RPBE), though two of those were only a Cu precursor's own decomposition. The count stayed at 13 until more of nitrogen's steps were added, which made it 14, but that came after these results had been seen, so the gain is no test. It grew the metal in just 2 of 12 more that had been set aside as poorer tests. It grew a conducting nitride in 2 of 10 that did, and only from 450 °C. Of 28 that gave an oxide, another nitride or nothing, it wrongly grew the conductor in 11 (4 with that crowding), and nothing in 14. With O₂ or O₃ as the only co-reactant, all 12 processes of Co, Cu, Ni and W really gave oxides, but it gave the metal in 7. It was off by a mean 122 K (23% of the absolute temperature; +89 K with its sign) in 11 lowest reported temperatures of growth, most of all on the nitrides, against 79 K for guessing their median. In 11 temperatures of decomposition, many only bounds and none on Cu or Ni, it was off by 264 K (51%; +264 K), or 135 K (26%; +84 K) with graphite, against 66 K. Those figures count as 650 °C the 2 that didn't grow below that, and the 7 that didn't decompose (1 with graphite)."], "members": [{"member": "η₂-CuAl(001)", "note": "No temperature can be given in rev-vdW-DF2, r²SCAN+rVV10 and optB88-vdW. Any metal from the precursor by itself grows at this compound face's rates, though it would soon cover the face, so such growth may be false. The precursor's carbon has no sink in the model's main runs, so any that stays shuts the face, and limits the growth by assumption. A lack of deposition by the precursor alone, or a window's upper end, is therefore no sign that it's stable. In the other limit, if its carbon can also become graphite with no barrier, which may be too easy, the precursor alone still stops up to 650 °C in rev-vdW-DF2. Other residues, or fragments that don't reach bare C, can still shut the face, so that is no sign of stability either. Near or below the simulated amounts of O*, DFT's layers rebuild the face or react, so their saturation is unsure, and a real face may go on reacting.", "RPBE": 898.0}, {"member": "θ-CuAl₂(001)", "note": "No temperature can be given in rev-vdW-DF2, r²SCAN+rVV10, optB88-vdW and RPBE. As the precursor lands, a ligand already lets go of much of its hold on the metal, so its binding includes that, and its first barriers aren't those of the whole molecule. Whether a search finds such a form is partly chance, and can make similar precursors' binding differ by over 2 eV. The precursor's carbon has no sink in the model's main runs, so any that stays shuts the face, and limits the growth by assumption. A lack of deposition by the precursor alone, or a window's upper end, is therefore no sign that it's stable. In the other limit, if its carbon can also become graphite with no barrier, which may be too easy, the precursor alone still stops up to 650 °C in rev-vdW-DF2. Other residues, or fragments that don't reach bare C, can still shut the face, so that is no sign of stability either. Near or below the simulated amounts of O*, DFT's layers rebuild the face or react, so their saturation is unsure, and a real face may go on reacting."}, {"member": "θ-CuAl₂(101)", "note": "With shared crowding, 923 K. Any metal from the precursor by itself grows at this compound face's rates, though it would soon cover the face, so such growth may be false. As the precursor lands, a ligand already lets go of much of its hold on the metal, so its binding includes that, and its first barriers aren't those of the whole molecule. Whether a search finds such a form is partly chance, and can make similar precursors' binding differ by over 2 eV. The precursor's carbon has no sink in the model's main runs, so any that stays shuts the face, and limits the growth by assumption. A lack of deposition by the precursor alone, or a window's upper end, is therefore no sign that it's stable. In the other limit, if its carbon can also become graphite with no barrier, which may be too easy, the precursor alone still stops up to 650 °C in rev-vdW-DF2. Other residues, or fragments that don't reach bare C, can still shut the face, so that is no sign of stability either. Near or below the simulated amounts of O*, DFT's layers rebuild the face or react, so their saturation is unsure, and a real face may go on reacting.", "rev-vdW-DF2": 848.0, "r²SCAN+rVV10": 923.0, "optB88-vdW": 873.0, "RPBE": 873.0}]}, {"quantity": "the lowest temperature at which one dose of the precursor by itself leaves a C atom a nm² in broken ligands, in K", "methods_and_checks": ["Our own mean-field simulations of thermal ALD on one face of the film, every 25 °C from 50 to 650 °C, with rate constants from plane-wave DFT: rev-vdW-DF2's structures and vibrations, and each functional's single points. Doses are 10 Pa of the precursor for 2 s and 100 Pa of each co-reactant for 10 s. optB88-vdW is close kin to rev-vdW-DF2, and RPBE has no dispersion, which can give a molecule a false barrier to landing. The model has only the film's own surface and buries free carbon only where a quantity says so, so it can miss the decomposition that ends a real window. It assumes that by-products never return, so that an uphill cycle can run, that a dose of Si or B limits itself, and that just one layer of a compound film can react in a cycle, and mixes freely. It also assumes that H and a co-reactant's own species don't crowd the precursor's, though in DFT's layers they do. Many windows rest on that, so a note gives rev-vdW-DF2's value with shared crowding where it differs. Each cycle has its own list of steps, whose choice can change a carbon-bearing precursor's growth hundreds of times, and decide whether there is any. A full layer can jam, since a step's products need their whole size in it, which can give a false lack of growth. Growth can be very sensitive to those sizes: making one residue 7% smaller cut one cycle's a hundredfold, and giving fragments that differ only in H their own sizes, in place of one, moved some onsets by over 200 K, in several functionals alike. Growth counts as the film's where it's near its composition, the precursor doesn't go on depositing with its residues, and no one foreign solid stays favoured, with over one atom a nm² of its foreign elements on the face, through all the doses (in unlimited growth, the precursor's) of the last cycle, or of most of the last ones where they swing. One usually is after some dose, so a real film may be impure. Growth doesn't count as self-limited where a longer dose of the precursor, or of a co-reactant with Al or Zn, was found to raise the deposit steeply, to several layers. All four functionals put every checked deposition from a halide, a carbonyl or RuO4 too far uphill, by about half of its enthalpy's mean size, so a lack of growth, or etching, may be false even where they agree. This model missed our pass mark against published processes (70% of each outcome right, and temperatures within 50 K, better than guessing their median and 75% in order). So did an earlier version, whose cases guided its changes. It ran at its own doses, on flat faces, and is fitted to no case, but wasn't built blind to any. Growth counted, self-limited or not, at any temperature that the paper tried, unless one foreign solid stayed favoured. The figures are rev-vdW-DF2's. Its new cases are too few for a pass. Of 6 processes that grew the metal, it grew it in 3, but all of those are just old cases with one more dose. In 6 that grew an oxide or a nitride, it grew no metal, but nothing else either. For 7 precursors, its temperatures of decomposition were a mean 219 K from the published ones (42% of the absolute temperature; +162 K with its sign), or 120 K (23%; +40 K) if their carbon can become graphite, against 85 K for guessing their median. Many of the published ones are only upper bounds, and one is disputed. On the old cases, which are no test of the changes, it grew the metal in 19 of the 24 that did (RPBE in 4, and rev-vdW-DF2 in 2 if every adsorbate crowds every other), and wrongly in 3 of the 11 that didn't. It was off by 78 K (16%; +58 K) in 18 lowest reported temperatures of growth, against 47 K for guessing, and by 267 K (50%; +255 K) in 8 of decomposition, or 126 K (24%; +37 K) with graphite, against 86 K. Temperatures outside 50 to 650 °C count as those ends, and without graphite 9 of the 15 precursors didn't decompose below 650 °C. Most of the processes that grew the metal burn the ligands of Ru, Rh or Ir, and none confirms the model's growth from a chloride, or of a silicide or an aluminide. The model also missed our pass mark on published processes for Co, Cu, Ni, Pt, W and four nitrides, with no silicide or aluminide among them. They were listed beforehand, but the model was then changed after runs on closely related cycles, and a few weren't calculated. In rev-vdW-DF2 it grew the metal in 13 of 15 that did (7 if every adsorbate crowds every other, and 4 in RPBE), though two of those were only a Cu precursor's own decomposition. The count stayed at 13 until more of nitrogen's steps were added, which made it 14, but that came after these results had been seen, so the gain is no test. It grew the metal in just 2 of 12 more that had been set aside as poorer tests. It grew a conducting nitride in 2 of 10 that did, and only from 450 °C. Of 28 that gave an oxide, another nitride or nothing, it wrongly grew the conductor in 11 (4 with that crowding), and nothing in 14. With O₂ or O₃ as the only co-reactant, all 12 processes of Co, Cu, Ni and W really gave oxides, but it gave the metal in 7. It was off by a mean 122 K (23% of the absolute temperature; +89 K with its sign) in 11 lowest reported temperatures of growth, most of all on the nitrides, against 79 K for guessing their median. In 11 temperatures of decomposition, many only bounds and none on Cu or Ni, it was off by 264 K (51%; +264 K), or 135 K (26%; +84 K) with graphite, against 66 K. Those figures count as 650 °C the 2 that didn't grow below that, and the 7 that didn't decompose (1 with graphite)."], "members": [{"member": "η₂-CuAl(001)", "note": "Perhaps lower in rev-vdW-DF2, r²SCAN+rVV10, optB88-vdW and RPBE. Any metal from the precursor by itself grows at this compound face's rates, though it would soon cover the face, so such growth may be false. The precursor's carbon has no sink in the model's main runs, so any that stays shuts the face, and limits the growth by assumption. A lack of deposition by the precursor alone, or a window's upper end, is therefore no sign that it's stable. In the other limit, if its carbon can also become graphite with no barrier, which may be too easy, the precursor alone still stops up to 650 °C in rev-vdW-DF2. Other residues, or fragments that don't reach bare C, can still shut the face, so that is no sign of stability either. Near or below the simulated amounts of O*, DFT's layers rebuild the face or react, so their saturation is unsure, and a real face may go on reacting.", "rev-vdW-DF2": 323.0, "r²SCAN+rVV10": 323.0, "optB88-vdW": 323.0, "RPBE": 323.0}, {"member": "θ-CuAl₂(001)", "note": "Perhaps lower in rev-vdW-DF2, r²SCAN+rVV10, optB88-vdW and RPBE. As the precursor lands, a ligand already lets go of much of its hold on the metal, so its binding includes that, and its first barriers aren't those of the whole molecule. Whether a search finds such a form is partly chance, and can make similar precursors' binding differ by over 2 eV. The precursor's carbon has no sink in the model's main runs, so any that stays shuts the face, and limits the growth by assumption. A lack of deposition by the precursor alone, or a window's upper end, is therefore no sign that it's stable. In the other limit, if its carbon can also become graphite with no barrier, which may be too easy, the precursor alone still stops up to 650 °C in rev-vdW-DF2. Other residues, or fragments that don't reach bare C, can still shut the face, so that is no sign of stability either. Near or below the simulated amounts of O*, DFT's layers rebuild the face or react, so their saturation is unsure, and a real face may go on reacting.", "rev-vdW-DF2": 323.0, "r²SCAN+rVV10": 323.0, "optB88-vdW": 323.0, "RPBE": 323.0}, {"member": "θ-CuAl₂(101)", "note": "Perhaps lower in rev-vdW-DF2, r²SCAN+rVV10 and optB88-vdW. Any metal from the precursor by itself grows at this compound face's rates, though it would soon cover the face, so such growth may be false. As the precursor lands, a ligand already lets go of much of its hold on the metal, so its binding includes that, and its first barriers aren't those of the whole molecule. Whether a search finds such a form is partly chance, and can make similar precursors' binding differ by over 2 eV. The precursor's carbon has no sink in the model's main runs, so any that stays shuts the face, and limits the growth by assumption. A lack of deposition by the precursor alone, or a window's upper end, is therefore no sign that it's stable. In the other limit, if its carbon can also become graphite with no barrier, which may be too easy, the precursor alone still stops up to 650 °C in rev-vdW-DF2. Other residues, or fragments that don't reach bare C, can still shut the face, so that is no sign of stability either. Near or below the simulated amounts of O*, DFT's layers rebuild the face or react, so their saturation is unsure, and a real face may go on reacting.", "rev-vdW-DF2": 323.0, "r²SCAN+rVV10": 323.0, "optB88-vdW": 323.0, "RPBE": 373.0}], "agreement": {"margin": 25.0, "all methods but RPBE": {"on_each_member's_sign": {"agree": 3, "disagree": 0}, "on_each_pair's_order": {"agree": 0, "disagree": 0, "too_close_to_tell": 3}}, "all methods": {"on_each_member's_sign": {"agree": 3, "disagree": 0}, "on_each_pair's_order": {"agree": 0, "disagree": 0, "too_close_to_tell": 3}}, "r²SCAN+rVV10 against rev-vdW-DF2": {"on_each_member's_sign": {"agree": 3, "disagree": 0}, "on_each_pair's_order": {"agree": 0, "disagree": 0, "too_close_to_tell": 3}, "mean_difference": 0.0, "mean_absolute_difference_as_percent_of_the_mean_size": 0.0, "mean_absolute_difference_in_changes_between_members_as_percent_of_their_mean_size": null}, "optB88-vdW against rev-vdW-DF2": {"on_each_member's_sign": {"agree": 3, "disagree": 0}, "on_each_pair's_order": {"agree": 0, "disagree": 0, "too_close_to_tell": 3}, "mean_difference": 0.0, "mean_absolute_difference_as_percent_of_the_mean_size": 0.0, "mean_absolute_difference_in_changes_between_members_as_percent_of_their_mean_size": null}, "RPBE against rev-vdW-DF2": {"on_each_member's_sign": {"agree": 3, "disagree": 0}, "on_each_pair's_order": {"agree": 0, "disagree": 0, "too_close_to_tell": 3}, "mean_difference": 16.7, "mean_absolute_difference_as_percent_of_the_mean_size": 5.2, "mean_absolute_difference_in_changes_between_members_as_percent_of_their_mean_size": null}}}, {"quantity": "the width of the film's window of self-limited growth up to 400 °C, in K (25 for each temperature in it)", "methods_and_checks": ["Our own mean-field simulations of thermal ALD on one face of the film, every 25 °C from 50 to 650 °C, with rate constants from plane-wave DFT: rev-vdW-DF2's structures and vibrations, and each functional's single points. Doses are 10 Pa of the precursor for 2 s and 100 Pa of each co-reactant for 10 s. optB88-vdW is close kin to rev-vdW-DF2, and RPBE has no dispersion, which can give a molecule a false barrier to landing. The model has only the film's own surface and buries free carbon only where a quantity says so, so it can miss the decomposition that ends a real window. It assumes that by-products never return, so that an uphill cycle can run, that a dose of Si or B limits itself, and that just one layer of a compound film can react in a cycle, and mixes freely. It also assumes that H and a co-reactant's own species don't crowd the precursor's, though in DFT's layers they do. Many windows rest on that, so a note gives rev-vdW-DF2's value with shared crowding where it differs. Each cycle has its own list of steps, whose choice can change a carbon-bearing precursor's growth hundreds of times, and decide whether there is any. A full layer can jam, since a step's products need their whole size in it, which can give a false lack of growth. Growth can be very sensitive to those sizes: making one residue 7% smaller cut one cycle's a hundredfold, and giving fragments that differ only in H their own sizes, in place of one, moved some onsets by over 200 K, in several functionals alike. Growth counts as the film's where it's near its composition, the precursor doesn't go on depositing with its residues, and no one foreign solid stays favoured, with over one atom a nm² of its foreign elements on the face, through all the doses (in unlimited growth, the precursor's) of the last cycle, or of most of the last ones where they swing. One usually is after some dose, so a real film may be impure. Growth doesn't count as self-limited where a longer dose of the precursor, or of a co-reactant with Al or Zn, was found to raise the deposit steeply, to several layers. All four functionals put every checked deposition from a halide, a carbonyl or RuO4 too far uphill, by about half of its enthalpy's mean size, so a lack of growth, or etching, may be false even where they agree. This model missed our pass mark against published processes (70% of each outcome right, and temperatures within 50 K, better than guessing their median and 75% in order). So did an earlier version, whose cases guided its changes. It ran at its own doses, on flat faces, and is fitted to no case, but wasn't built blind to any. Growth counted, self-limited or not, at any temperature that the paper tried, unless one foreign solid stayed favoured. The figures are rev-vdW-DF2's. Its new cases are too few for a pass. Of 6 processes that grew the metal, it grew it in 3, but all of those are just old cases with one more dose. In 6 that grew an oxide or a nitride, it grew no metal, but nothing else either. For 7 precursors, its temperatures of decomposition were a mean 219 K from the published ones (42% of the absolute temperature; +162 K with its sign), or 120 K (23%; +40 K) if their carbon can become graphite, against 85 K for guessing their median. Many of the published ones are only upper bounds, and one is disputed. On the old cases, which are no test of the changes, it grew the metal in 19 of the 24 that did (RPBE in 4, and rev-vdW-DF2 in 2 if every adsorbate crowds every other), and wrongly in 3 of the 11 that didn't. It was off by 78 K (16%; +58 K) in 18 lowest reported temperatures of growth, against 47 K for guessing, and by 267 K (50%; +255 K) in 8 of decomposition, or 126 K (24%; +37 K) with graphite, against 86 K. Temperatures outside 50 to 650 °C count as those ends, and without graphite 9 of the 15 precursors didn't decompose below 650 °C. Most of the processes that grew the metal burn the ligands of Ru, Rh or Ir, and none confirms the model's growth from a chloride, or of a silicide or an aluminide. The model also missed our pass mark on published processes for Co, Cu, Ni, Pt, W and four nitrides, with no silicide or aluminide among them. They were listed beforehand, but the model was then changed after runs on closely related cycles, and a few weren't calculated. In rev-vdW-DF2 it grew the metal in 13 of 15 that did (7 if every adsorbate crowds every other, and 4 in RPBE), though two of those were only a Cu precursor's own decomposition. The count stayed at 13 until more of nitrogen's steps were added, which made it 14, but that came after these results had been seen, so the gain is no test. It grew the metal in just 2 of 12 more that had been set aside as poorer tests. It grew a conducting nitride in 2 of 10 that did, and only from 450 °C. Of 28 that gave an oxide, another nitride or nothing, it wrongly grew the conductor in 11 (4 with that crowding), and nothing in 14. With O₂ or O₃ as the only co-reactant, all 12 processes of Co, Cu, Ni and W really gave oxides, but it gave the metal in 7. It was off by a mean 122 K (23% of the absolute temperature; +89 K with its sign) in 11 lowest reported temperatures of growth, most of all on the nitrides, against 79 K for guessing their median. In 11 temperatures of decomposition, many only bounds and none on Cu or Ni, it was off by 264 K (51%; +264 K), or 135 K (26%; +84 K) with graphite, against 66 K. Those figures count as 650 °C the 2 that didn't grow below that, and the 7 that didn't decompose (1 with graphite)."], "members": [{"member": "η₂-CuAl(001)", "note": "Any metal from the precursor by itself grows at this compound face's rates, though it would soon cover the face, so such growth may be false. The precursor's carbon has no sink in the model's main runs, so any that stays shuts the face, and limits the growth by assumption. A lack of deposition by the precursor alone, or a window's upper end, is therefore no sign that it's stable. In the other limit, if its carbon can also become graphite with no barrier, which may be too easy, the precursor alone still stops up to 650 °C in rev-vdW-DF2. Other residues, or fragments that don't reach bare C, can still shut the face, so that is no sign of stability either. At 375 °C in rev-vdW-DF2; 100 °C in optB88-vdW the cycles don't settle, but swing, and their mean is given. Such swings need the model's uniform layer, and may not be real. Near or below the simulated amounts of O*, DFT's layers rebuild the face or react, so their saturation is unsure, and a real face may go on reacting.", "rev-vdW-DF2": 0.0, "r²SCAN+rVV10": 0.0, "optB88-vdW": 0.0, "RPBE": 0.0}, {"member": "θ-CuAl₂(001)", "note": "As the precursor lands, a ligand already lets go of much of its hold on the metal, so its binding includes that, and its first barriers aren't those of the whole molecule. Whether a search finds such a form is partly chance, and can make similar precursors' binding differ by over 2 eV. The precursor's carbon has no sink in the model's main runs, so any that stays shuts the face, and limits the growth by assumption. A lack of deposition by the precursor alone, or a window's upper end, is therefore no sign that it's stable. In the other limit, if its carbon can also become graphite with no barrier, which may be too easy, the precursor alone still stops up to 650 °C in rev-vdW-DF2. Other residues, or fragments that don't reach bare C, can still shut the face, so that is no sign of stability either. Near or below the simulated amounts of O*, DFT's layers rebuild the face or react, so their saturation is unsure, and a real face may go on reacting.", "rev-vdW-DF2": 0.0, "r²SCAN+rVV10": 0.0, "optB88-vdW": 0.0, "RPBE": 0.0}, {"member": "θ-CuAl₂(101)", "note": "Any metal from the precursor by itself grows at this compound face's rates, though it would soon cover the face, so such growth may be false. As the precursor lands, a ligand already lets go of much of its hold on the metal, so its binding includes that, and its first barriers aren't those of the whole molecule. Whether a search finds such a form is partly chance, and can make similar precursors' binding differ by over 2 eV. The precursor's carbon has no sink in the model's main runs, so any that stays shuts the face, and limits the growth by assumption. A lack of deposition by the precursor alone, or a window's upper end, is therefore no sign that it's stable. In the other limit, if its carbon can also become graphite with no barrier, which may be too easy, the precursor alone still stops up to 650 °C in rev-vdW-DF2. Other residues, or fragments that don't reach bare C, can still shut the face, so that is no sign of stability either. At 50 to 75 °C in optB88-vdW the cycles don't settle, but swing, and their mean is given. Such swings need the model's uniform layer, and may not be real. Near or below the simulated amounts of O*, DFT's layers rebuild the face or react, so their saturation is unsure, and a real face may go on reacting.", "rev-vdW-DF2": 0.0, "r²SCAN+rVV10": 0.0, "optB88-vdW": 0.0, "RPBE": 0.0}], "agreement": {"margin": 25.0, "all methods but RPBE": {"on_each_member's_sign": {"agree": 0, "disagree": 0, "too_close_to_tell": 3}, "on_each_pair's_order": {"agree": 0, "disagree": 0, "too_close_to_tell": 3}}, "all methods": {"on_each_member's_sign": {"agree": 0, "disagree": 0, "too_close_to_tell": 3}, "on_each_pair's_order": {"agree": 0, "disagree": 0, "too_close_to_tell": 3}}, "r²SCAN+rVV10 against rev-vdW-DF2": {"on_each_member's_sign": {"agree": 0, "disagree": 0, "too_close_to_tell": 3}, "on_each_pair's_order": {"agree": 0, "disagree": 0, "too_close_to_tell": 3}, "mean_difference": 0.0, "mean_absolute_difference_as_percent_of_the_mean_size": null, "mean_absolute_difference_in_changes_between_members_as_percent_of_their_mean_size": null}, "optB88-vdW against rev-vdW-DF2": {"on_each_member's_sign": {"agree": 0, "disagree": 0, "too_close_to_tell": 3}, "on_each_pair's_order": {"agree": 0, "disagree": 0, "too_close_to_tell": 3}, "mean_difference": 0.0, "mean_absolute_difference_as_percent_of_the_mean_size": null, "mean_absolute_difference_in_changes_between_members_as_percent_of_their_mean_size": null}, "RPBE against rev-vdW-DF2": {"on_each_member's_sign": {"agree": 0, "disagree": 0, "too_close_to_tell": 3}, "on_each_pair's_order": {"agree": 0, "disagree": 0, "too_close_to_tell": 3}, "mean_difference": 0.0, "mean_absolute_difference_as_percent_of_the_mean_size": null, "mean_absolute_difference_in_changes_between_members_as_percent_of_their_mean_size": null}}}]}